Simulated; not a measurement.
{"series": "Adsorption of chlorinating gases on amorphous HfO₂ with 6.7 OH per nm², beyond DFT", "what_changes": "the gas", "about": "These values are gathered from the members' own records, and the series may have further members that aren't given here. A pair of members is compared in the methods that have both. The methods disagree on it if two put it in opposite orders, each by more than any stated margin, and it's otherwise too close to tell if one is within that margin. Signs are counted likewise. A percentage is null where the mean size is within the margin. Agreement between methods doesn't show that they're right.", "quantities": [{"quantity": "adsorption energy, in eV", "methods_and_checks": ["Plane-wave PAW DFT, with one adsorbate in a periodic slab's cell. A learned potential proposed the poses, r²SCAN+rVV10 relaxed the best, and the other functionals took its lowest structure, which they relaxed again on metals and left as it was elsewhere, so another form may be lower in them. Each value is for the lowest structure found in which the adsorbate stays whole, counted from the clean slab and the free adsorbate, and is negative for binding. A member that reacted in every start, or in effect in its lowest structure, is missing. Reactions weren't searched for and no barrier was calculated, so a member with no remark on a lower product may be only metastable too. Members can also differ in their cell, as each one's coverage shows, and unlike surfaces in their slab's thickness and in how fully they're ended. The methods beyond DFT are single points on r²SCAN+rVV10's structures. The RPA takes the whole slab and PBEsol's orbitals, and rSE adds renormalised single excitations. A CCSD(T)-corrected value is RPA+rSE's on the slab, or failing that r²SCAN+rVV10's, plus CCSD(T)'s difference from it on a capped cluster."], "members": [{"member": "HCl", "note": "0.8 per nm²; hydrogen-bonded; the search also met a lower product of a reaction, at -1.62 eV in r²SCAN+rVV10; in r²SCAN+rVV10 its class is unchecked against measurements; in RPA+rSE its class is unchecked against measurements", "RPA+rSE": -0.44, "RPA": -0.33, "r²SCAN+rVV10": -0.58, "rev-vdW-DF2": -0.53, "RPBE-D3": -0.58, "HSE06-D3": -0.59, "ωB97M-V": -0.43}, {"member": "BCl3", "note": "0.8 per nm²; B bonded to the surface's O at 1.40 Å, hydrogen-bonded, with 1 O–H bond of the slab opened, reaching below the outermost atoms; in r²SCAN+rVV10 its class is unchecked against measurements; in RPA+rSE its class is unchecked against measurements", "RPA+rSE": -2.1, "RPA": -1.98, "r²SCAN+rVV10": -2.25, "rev-vdW-DF2": -1.99, "RPBE-D3": -1.75, "HSE06-D3": -2.41, "ωB97M-V": -2.25}], "agreement": {"margin": 0.05, "all methods": {"on_each_member's_sign": {"agree": 2, "disagree": 0}, "on_each_pair's_order": {"agree": 1, "disagree": 0}}, "RPA against RPA+rSE": {"on_each_member's_sign": {"agree": 2, "disagree": 0}, "on_each_pair's_order": {"agree": 1, "disagree": 0}, "mean_difference": 0.115, "mean_absolute_difference_as_percent_of_the_mean_size": 9.1, "mean_absolute_difference_in_changes_between_members_as_percent_of_their_mean_size": 0.6}, "r²SCAN+rVV10 against RPA+rSE": {"on_each_member's_sign": {"agree": 2, "disagree": 0}, "on_each_pair's_order": {"agree": 1, "disagree": 0}, "mean_difference": -0.145, "mean_absolute_difference_as_percent_of_the_mean_size": 11.4, "mean_absolute_difference_in_changes_between_members_as_percent_of_their_mean_size": 0.6}, "rev-vdW-DF2 against RPA+rSE": {"on_each_member's_sign": {"agree": 2, "disagree": 0}, "on_each_pair's_order": {"agree": 1, "disagree": 0}, "mean_difference": 0.01, "mean_absolute_difference_as_percent_of_the_mean_size": 7.9, "mean_absolute_difference_in_changes_between_members_as_percent_of_their_mean_size": 12.0}, "RPBE-D3 against RPA+rSE": {"on_each_member's_sign": {"agree": 2, "disagree": 0}, "on_each_pair's_order": {"agree": 1, "disagree": 0}, "mean_difference": 0.105, "mean_absolute_difference_as_percent_of_the_mean_size": 19.3, "mean_absolute_difference_in_changes_between_members_as_percent_of_their_mean_size": 29.5}, "HSE06-D3 against RPA+rSE": {"on_each_member's_sign": {"agree": 2, "disagree": 0}, "on_each_pair's_order": {"agree": 1, "disagree": 0}, "mean_difference": -0.23, "mean_absolute_difference_as_percent_of_the_mean_size": 18.1, "mean_absolute_difference_in_changes_between_members_as_percent_of_their_mean_size": 9.6}, "ωB97M-V against RPA+rSE": {"on_each_member's_sign": {"agree": 2, "disagree": 0}, "on_each_pair's_order": {"agree": 1, "disagree": 0}, "mean_difference": -0.07, "mean_absolute_difference_as_percent_of_the_mean_size": 6.3, "mean_absolute_difference_in_changes_between_members_as_percent_of_their_mean_size": 9.6}}}]}